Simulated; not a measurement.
{"formula": "Sr2Ru7O18", "space_group": "P-1", "property": "pair of antisites", "of": {"defect": "Ru and Sr on each other's sites", "ends_as": "another defect, in which an exchanged atom lies far from the site that it was given", "charge": 0}, "method": {"name": "r²SCAN supercell, relaxed in a fixed cell", "program": "dft", "known_error": "It wasn't checked against measurement; in our tests larger cells changed it by up to 0.52 eV, and may change it by more where the two atoms aren't neighbours or leave their sites."}, "notes": ["Two nearby atoms of unlike elements, from among Ru and Sr, were exchanged in an antiferromagnetic supercell of 108 atoms that repeats every 10.5 Å, and all atoms were relaxed in the fixed cell.", "This functional tends to spread electrons and holes that may really be localised, with a distortion and a deep level, and no starting structure was made to localise a single one.", "Only the neutral defect was calculated, though in a crystal with a gap a charged one may cost less.", "An element's sites are numbered in the order in which the structure lists them.", "The remaining notes are on the crystal's structure and ground state.", "r²SCAN can choose the wrong magnetic order, or give one to a crystal that really has none."], "caution": "Some of these results are doubtful; see the notes after them.", "structure": {"cell": {"a": 6.665, "b": 7.048, "c": 7.538, "alpha": 92.39, "beta": 95.24, "gamma": 115.94}, "sites": [["Sr", "2i", 0.3148, 0.6826, 0.1046], ["Ru", "1a", 0, 0, 0], ["Ru", "2i", 0.1702, 0.3813, 0.6955], ["Ru", "2i", 0.2056, 0.8781, 0.6891], ["Ru", "2i", 0.387, 0.2803, 0.3831], ["O", "2i", 0.0637, 0.2723, 0.916], ["O", "2i", 0.0911, 0.7616, 0.4537], ["O", "2i", 0.0917, 0.1295, 0.2508], ["O", "2i", 0.1043, 0.6058, 0.7832], ["O", "2i", 0.2831, 0.1682, 0.6099], ["O", "2i", 0.287, 0.0111, 0.9305], ["O", "2i", 0.32, 0.5159, 0.4769], ["O", "2i", 0.4835, 0.5509, 0.8109], ["O", "2i", 0.4969, 0.0838, 0.3238]], "relaxed_in": "r²SCAN", "starting_structure": "a guess, made by putting other elements into another crystal's structure, and relaxing or resizing it with learned potentials"}, "values": {"energy_to_exchange_two_nearby_atoms_eV": 4.41}, "ground_state": {"method": "r²SCAN", "program": "dft", "energy_above_hull_meV_per_atom": 15, "magnetic_order": "antiferromagnetic", "kind_of_order_is_decided_in_this_method": false}, "notes_on_the_results": {"notes": ["The cheapest pair is Ru4–Sr (3.77 Å), whose exchange takes 4.41 eV.", "The exchanged Ru ends 1.3 Å from the site that it was given, so the energy is that of what the swap turns into, and not of a plain pair of antisites. The distances that shorten by 0.4 Å or more, to under 3.6 Å, are 1 O–Ru from 2.61 to 1.71 Å, 1 O–Ru from 2.78 to 1.95 Å, 2 O–Ru from 2.61 to 2.03 Å, 1 Ru–Ru from 3.61 to 2.79 Å, 1 O–Ru from 2.87 to 2.09 Å, 1 O–Ru from 3.75 to 2.13 Å and 16 more, which may include new bonds. In all, 1 Ru, 1 Sr and 1 O move by 0.7 to 1.9 Å.", "The exchanged atoms' moments: Ru +0.4 μB, against −1.2 on its own site. Each is counted in a sphere whose size follows the atom's shortest bond, so part of a change can come from that. It has a net moment of 2.51 μB. This cell's electrons don't divide between the spins in whole numbers, as a lone defect's would, so its moment is unsure. The crystal's gap in r²SCAN is 0.07 eV, and the swap leaves 0.8 electrons in the conduction band or near it, and 0.8 holes in the valence band or near it. In so small a cell, the swap's energy can lie 0.5 eV from a lone one's.", "A learned potential (PET-OMat) gave DFT its first guesses, and found no other low minimum by pushing the atoms around this pair, leaving aside any in which it goes back. Also relaxed: Ru3–Sr (3.61 Å), 0.15 eV higher; Ru2–Sr (3.47 Å), 1.19 eV higher; Ru1–Sr (3.74 Å), 1.33 eV higher. Further pairs were relaxed only with that potential, which puts Ru2–Sr (3.55 Å), Ru4–Sr (4.30 Å), Ru3–Sr (3.50 Å) and 3 more higher, though it can misrank them.", "The remaining notes are on the crystal's structure and ground state.", "The magnetic order is undecided, since the lowest states are too close to rank with confidence.", "Against the structure on which the magnetic orders were first compared, the lowest one's relaxation strains the crystal by up to 1.9% and shifts atoms by up to 0.10 Å.", "Without a U, the gap in r²SCAN of a compound with moments on an open d shell can be several times too narrow.", "The ground state leaves out spin–orbit coupling, which is strong on Ru, and can change or remove the moments, and with them the order and any gap."]}, "run_times": {"this_property": ["The learned potential PET-OMat, relaxations of a supercell with an antisite pair (108 atoms, 10 defect positions): 2.7 min on 16 vCPUs (AMD EPYC).", "r²SCAN relaxation in a fixed cell, 6 runs (108 atoms, 18 k-points, spin-polarised): from 5.7 min (9 steps) to 9.4 min (11 steps) on 16 vCPUs (AMD EPYC), summing to 46 min.", "r²SCAN single point, 8 runs (spin-polarised): from 33 s (54 atoms, 36 k-points) to 7.9 min (54 atoms, 240 k-points) on 16 vCPUs (AMD EPYC), summing to 30 min.", "r²SCAN single point, 2 runs (108 atoms, 120 k-points, spin-polarised): 10 to 12 min each on 32 vCPUs (AMD EPYC).", "Together these used 33 vCPU-hours.", "Its runs, timed or not, include those on the perfect crystal."]}}